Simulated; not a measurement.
{"series": "The ideal strength of fcc crystals in tension along [1 0 0]", "what_changes": "the crystal", "about": "These values are gathered from the members' own records, and the series may have further members that aren't given here. A pair of members is compared in the methods that have both. The methods disagree on it if two put it in opposite orders, each by more than any stated margin, and it's otherwise too close to tell if one is within that margin. Signs are counted likewise. A percentage is null where the mean size is within the margin. Agreement between methods doesn't show that they're right.", "quantities": [{"quantity": "the peak stress, in GPa", "methods_and_checks": ["The ideal strength is the first peak of the true stress against the engineering strain, along a path that keeps the cell's periodicity and the symmetry that the load leaves. It is an upper bound for a crystal with no defects, and real ones usually fail far below it. Each functional followed its own path in VASP 6.6.1 (a patched build). On the cases calculated so far, the main method missed its check against published measurements, most of them taken from abstracts or at second hand: the limit in tension should be at least the strength of the best whiskers, nanowires and sheets, and was 2.4 times that at the median of 31 axes. But it was over 10% below in 5, mostly fcc metals along [1 1 0], whose measurements are themselves doubtful. Over all, the order was right in 84% of the pairs whose measurements differ by over 30%."], "members": [{"member": "fcc Al", "note": "In r²SCAN the path becomes unstable at about 17.6% strain and 12.3 GPa, which is 80% of its highest stress, by a soft phonon at q = (0.5, 0.5, -0.5). Beyond that the crystal would leave this path. It may fail there, or turn into a less symmetric form that carries more, which wasn't followed.", "r2SCAN": 15.3, "PBEsol": 13.4, "RPBE": 11.9}, {"member": "fcc Co", "note": "In PBEsol the path becomes unstable at about 13.1% strain and 25.5 GPa, which is 62% of its highest stress, by a soft phonon at q = (0.5, 0.5, -0.5). Beyond that the crystal would leave this path. It may fail there, or turn into a less symmetric form that carries more, which wasn't followed.", "PBEsol": 41.0, "r2SCAN": 38.4, "RPBE": 32.6}, {"member": "fcc Ni", "note": "In PBEsol the path becomes unstable at about 14.8% strain and 26.9 GPa, which is 65% of its highest stress, by a long elastic wave that runs along about (0.7, -0.7, 0) in x, y and z and moves the atoms along (0.7, 0.7, 0). Beyond that the crystal would leave this path. It may fail there, or turn into a less symmetric form that carries more, which wasn't followed.", "PBEsol": 41.2, "r2SCAN": 39.7, "RPBE": 32.7}, {"member": "fcc Cu", "note": "In r²SCAN the path becomes unstable at about 9.3% strain and 9.78 GPa, which is 35% of its highest stress, by a long elastic wave that runs along about (0.7, -0.7, 0) in x, y and z and moves the atoms along (0.7, 0.7, 0). Beyond that the crystal would leave this path. It may fail there, or turn into a less symmetric form that carries more, which wasn't followed.", "r2SCAN": 27.9, "PBEsol": 29.4, "RPBE": 21.6}, {"member": "fcc Ru", "note": "In r²SCAN the path becomes unstable at about 6.9% strain and 22.6 GPa, which is 46% of its highest stress, by a soft phonon at q = (0, 1, 0). Beyond that the crystal would leave this path. It may fail there, or turn into a less symmetric form that carries more, which wasn't followed.", "r2SCAN": 49.3, "PBEsol": 51.6, "RPBE": 44.0}, {"member": "fcc Rh", "note": "In r²SCAN the path becomes unstable at about 10.8% strain and 27.9 GPa, which is 76% of its highest stress, by a soft phonon at q = (0.5, 1, 0). Beyond that the crystal would leave this path. It may fail there, or turn into a less symmetric form that carries more, which wasn't followed. At the highest stress, r²SCAN has a state with moments of up to 1.1 μB that is 25.6 meV an atom lower. On the same structure its stress is about 33.9 GPa, against 36.5 without spin.", "r2SCAN": 36.5, "PBEsol": 40.3, "RPBE": 32.2}, {"member": "fcc Pd", "note": "In r²SCAN the path becomes unstable at about 7.0% strain and 5.19 GPa, which is 21% of its highest stress, by a long elastic wave that runs along about (0.7, -0.7, 0) in x, y and z and moves the atoms along (0.7, 0.7, 0). Beyond that the crystal would leave this path. It may fail there, or turn into a less symmetric form that carries more, which wasn't followed. r²SCAN gives the unstrained Pd moments of up to 0.46 μB, which lower it by 13 meV an atom. It isn't a ferromagnet, so that was taken as the functional's error, and its own atoms were given no moments.", "r2SCAN": 24.4, "PBEsol": 28.4, "RPBE": 20.4}, {"member": "fcc Ag", "note": "In r²SCAN the path becomes unstable at about 10.2% strain and 5.77 GPa, which is 41% of its highest stress, by a long elastic wave that runs along about (0.7, -0.7, 0) in x, y and z and moves the atoms along (0.7, 0.7, 0). Beyond that the crystal would leave this path. It may fail there, or turn into a less symmetric form that carries more, which wasn't followed.", "r2SCAN": 13.9, "PBEsol": 16.4, "RPBE": 10.2}, {"member": "fcc Ir", "note": "In r²SCAN the path becomes unstable at about 10.9% strain and 41.2 GPa, which is 80% of its highest stress, by a soft phonon at q = (0.5, 1, 0). Beyond that the crystal would leave this path. It may fail there, or turn into a less symmetric form that carries more, which wasn't followed.", "r2SCAN": 51.5, "PBEsol": 53.0, "RPBE": 45.2}, {"member": "fcc Pt", "note": "In r²SCAN the path becomes unstable at about 6.0% strain and 8.31 GPa, which is 29% of its highest stress, by a long elastic wave that runs along about (1, 0, 0) in x, y and z and moves the atoms along (0, 0, 1). Beyond that the crystal would leave this path. It may fail there, or turn into a less symmetric form that carries more, which wasn't followed. r²SCAN gives the unstrained Pt moments of up to 0.41 μB, which lower it by 3 meV an atom. It isn't a ferromagnet, so that was taken as the functional's error, and its own atoms were given no moments. Pt's strength depends on the smearing. In a test of one shear in PBEsol, raising that from 0.2 to 0.35 eV raised the peak by 14%.", "r2SCAN": 28.5, "PBEsol": 32.4, "RPBE": 25.0}, {"member": "fcc Au", "note": "In r²SCAN the path becomes unstable at about 7.0% strain and 3.22 GPa, which is 25% of its highest stress, by a long elastic wave that runs along about (0.7, -0.7, 0) in x, y and z and moves the atoms along (0.7, 0.7, 0). Beyond that the crystal would leave this path. It may fail there, or turn into a less symmetric form that carries more, which wasn't followed.", "r2SCAN": 12.9, "PBEsol": 16.7, "RPBE": 10.1}], "agreement": {"margin": 0.2, "all methods": {"on_each_member's_sign": {"agree": 11, "disagree": 0}, "on_each_pair's_order": {"agree": 51, "disagree": 3, "too_close_to_tell": 1}}, "PBEsol against r2SCAN": {"on_each_member's_sign": {"agree": 11, "disagree": 0}, "on_each_pair's_order": {"agree": 51, "disagree": 3, "too_close_to_tell": 1}, "mean_difference": 2.32, "mean_absolute_difference_as_percent_of_the_mean_size": 8.7, "mean_absolute_difference_in_changes_between_members_as_percent_of_their_mean_size": 11.5}, "RPBE against r2SCAN": {"on_each_member's_sign": {"agree": 11, "disagree": 0}, "on_each_pair's_order": {"agree": 53, "disagree": 0, "too_close_to_tell": 2}, "mean_difference": -4.76, "mean_absolute_difference_as_percent_of_the_mean_size": 15.5, "mean_absolute_difference_in_changes_between_members_as_percent_of_their_mean_size": 10.5}}}, {"quantity": "the strain at the peak, in per cent", "methods_and_checks": ["The ideal strength is the first peak of the true stress against the engineering strain, along a path that keeps the cell's periodicity and the symmetry that the load leaves. It is an upper bound for a crystal with no defects, and real ones usually fail far below it. Each functional followed its own path in VASP 6.6.1 (a patched build). On the cases calculated so far, the main method missed its check against published measurements, most of them taken from abstracts or at second hand: the limit in tension should be at least the strength of the best whiskers, nanowires and sheets, and was 2.4 times that at the median of 31 axes. But it was over 10% below in 5, mostly fcc metals along [1 1 0], whose measurements are themselves doubtful. Over all, the order was right in 84% of the pairs whose measurements differ by over 30%."], "members": [{"member": "fcc Al", "note": "In r²SCAN the path becomes unstable at about 17.6% strain and 12.3 GPa, which is 80% of its highest stress, by a soft phonon at q = (0.5, 0.5, -0.5). Beyond that the crystal would leave this path. It may fail there, or turn into a less symmetric form that carries more, which wasn't followed.", "r2SCAN": 30.0, "PBEsol": 37.5, "RPBE": 35.0}, {"member": "fcc Co", "note": "In PBEsol the path becomes unstable at about 13.1% strain and 25.5 GPa, which is 62% of its highest stress, by a soft phonon at q = (0.5, 0.5, -0.5). Beyond that the crystal would leave this path. It may fail there, or turn into a less symmetric form that carries more, which wasn't followed.", "PBEsol": 37.5, "r2SCAN": 42.5, "RPBE": 40.0}, {"member": "fcc Ni", "note": "In PBEsol the path becomes unstable at about 14.8% strain and 26.9 GPa, which is 65% of its highest stress, by a long elastic wave that runs along about (0.7, -0.7, 0) in x, y and z and moves the atoms along (0.7, 0.7, 0). Beyond that the crystal would leave this path. It may fail there, or turn into a less symmetric form that carries more, which wasn't followed.", "PBEsol": 37.5, "r2SCAN": 32.5, "RPBE": 35.0}, {"member": "fcc Cu", "note": "In r²SCAN the path becomes unstable at about 9.3% strain and 9.78 GPa, which is 35% of its highest stress, by a long elastic wave that runs along about (0.7, -0.7, 0) in x, y and z and moves the atoms along (0.7, 0.7, 0). Beyond that the crystal would leave this path. It may fail there, or turn into a less symmetric form that carries more, which wasn't followed.", "r2SCAN": 37.5, "PBEsol": 37.5, "RPBE": 35.0}, {"member": "fcc Ru", "note": "In r²SCAN the path becomes unstable at about 6.9% strain and 22.6 GPa, which is 46% of its highest stress, by a soft phonon at q = (0, 1, 0). Beyond that the crystal would leave this path. It may fail there, or turn into a less symmetric form that carries more, which wasn't followed.", "r2SCAN": 22.5, "PBEsol": 22.5, "RPBE": 22.5}, {"member": "fcc Rh", "note": "In r²SCAN the path becomes unstable at about 10.8% strain and 27.9 GPa, which is 76% of its highest stress, by a soft phonon at q = (0.5, 1, 0). Beyond that the crystal would leave this path. It may fail there, or turn into a less symmetric form that carries more, which wasn't followed. At the highest stress, r²SCAN has a state with moments of up to 1.1 μB that is 25.6 meV an atom lower. On the same structure its stress is about 33.9 GPa, against 36.5 without spin.", "r2SCAN": 30.0, "PBEsol": 32.5, "RPBE": 30.0}, {"member": "fcc Pd", "note": "In r²SCAN the path becomes unstable at about 7.0% strain and 5.19 GPa, which is 21% of its highest stress, by a long elastic wave that runs along about (0.7, -0.7, 0) in x, y and z and moves the atoms along (0.7, 0.7, 0). Beyond that the crystal would leave this path. It may fail there, or turn into a less symmetric form that carries more, which wasn't followed. r²SCAN gives the unstrained Pd moments of up to 0.46 μB, which lower it by 13 meV an atom. It isn't a ferromagnet, so that was taken as the functional's error, and its own atoms were given no moments.", "r2SCAN": 37.5, "PBEsol": 37.5, "RPBE": 35.0}, {"member": "fcc Ag", "note": "In r²SCAN the path becomes unstable at about 10.2% strain and 5.77 GPa, which is 41% of its highest stress, by a long elastic wave that runs along about (0.7, -0.7, 0) in x, y and z and moves the atoms along (0.7, 0.7, 0). Beyond that the crystal would leave this path. It may fail there, or turn into a less symmetric form that carries more, which wasn't followed.", "r2SCAN": 35.0, "PBEsol": 35.0, "RPBE": 32.5}, {"member": "fcc Ir", "note": "In r²SCAN the path becomes unstable at about 10.9% strain and 41.2 GPa, which is 80% of its highest stress, by a soft phonon at q = (0.5, 1, 0). Beyond that the crystal would leave this path. It may fail there, or turn into a less symmetric form that carries more, which wasn't followed.", "r2SCAN": 22.5, "PBEsol": 25.0, "RPBE": 22.5}, {"member": "fcc Pt", "note": "In r²SCAN the path becomes unstable at about 6.0% strain and 8.31 GPa, which is 29% of its highest stress, by a long elastic wave that runs along about (1, 0, 0) in x, y and z and moves the atoms along (0, 0, 1). Beyond that the crystal would leave this path. It may fail there, or turn into a less symmetric form that carries more, which wasn't followed. r²SCAN gives the unstrained Pt moments of up to 0.41 μB, which lower it by 3 meV an atom. It isn't a ferromagnet, so that was taken as the functional's error, and its own atoms were given no moments. Pt's strength depends on the smearing. In a test of one shear in PBEsol, raising that from 0.2 to 0.35 eV raised the peak by 14%.", "r2SCAN": 30.0, "PBEsol": 32.5, "RPBE": 30.0}, {"member": "fcc Au", "note": "In r²SCAN the path becomes unstable at about 7.0% strain and 3.22 GPa, which is 25% of its highest stress, by a long elastic wave that runs along about (0.7, -0.7, 0) in x, y and z and moves the atoms along (0.7, 0.7, 0). Beyond that the crystal would leave this path. It may fail there, or turn into a less symmetric form that carries more, which wasn't followed.", "r2SCAN": 32.5, "PBEsol": 32.5, "RPBE": 30.0}], "agreement": {"margin": 2.0, "all methods": {"on_each_member's_sign": {"agree": 11, "disagree": 0}, "on_each_pair's_order": {"agree": 35, "disagree": 3, "too_close_to_tell": 17}}, "PBEsol against r2SCAN": {"on_each_member's_sign": {"agree": 11, "disagree": 0}, "on_each_pair's_order": {"agree": 35, "disagree": 3, "too_close_to_tell": 17}, "mean_difference": 1.36, "mean_absolute_difference_as_percent_of_the_mean_size": 7.1, "mean_absolute_difference_in_changes_between_members_as_percent_of_their_mean_size": 50.0}, "RPBE against r2SCAN": {"on_each_member's_sign": {"agree": 11, "disagree": 0}, "on_each_pair's_order": {"agree": 39, "disagree": 3, "too_close_to_tell": 13}, "mean_difference": -0.455, "mean_absolute_difference_as_percent_of_the_mean_size": 5.7, "mean_absolute_difference_in_changes_between_members_as_percent_of_their_mean_size": 37.2}}}]}